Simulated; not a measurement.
{"property": "nucleation of a metal on a surface: a small cluster, flat against heaped", "metal": "Pd", "atoms": 4, "substrate": "bare TaC(100)", "series": ["Pd clusters on bare TaC(100), by the number of atoms", "Clusters of 4 atoms on bare TaC(100), by the metal", "Clusters of 4 Pd atoms, by the substrate"], "slab": "The slab was cut from the bulk crystal, with 4 atomic layers. The lowest 2 are held at the bulk's places. Its cell has 104 atoms. ", "method": "Plane-wave PAW DFT, with a dipole correction, a 3×3 k-mesh and 0.15 eV of Gaussian smearing, from which the energies are extrapolated to none. r²SCAN+rVV10 (cutoff 450 eV) chose the structures. RPBE (420 eV) and PBEsol (420 eV) relaxed those again wherever they give a value, with no wider search. All are on r²SCAN+rVV10's lattice. In the DFT code each final energy had a search for lower electronic states with collinear spins, which doesn't try every magnetic order. There is no spin–orbit, zero-point or thermal term, and no vibrations were calculated. The free atom is in each method's lowest state, which needn't be the real atom's.", "search": "The learned potentials PET-MAD-S v1.6.0 and PET-OMat-S v1.0.0 (with D3) and a third one relaxed 450 random, grown and altered starts, and any that split or came within 4.3 Å of its periodic image was dropped. r²SCAN+rVV10 at 450 eV on a 2×2 k-mesh shifted off Γ began to relax 15 of their low structures, and went on with 7, of which 2 had the full settings. A potential also chose some of the relaxations' steps, but every structure here ends on DFT's own forces (at most 0.06 eV/Å, or 0.08 in the other relaxed methods).", "definitions": "A cluster is heaped if an atom sits on top of others, or stands over 1.2 Å above one and clearly further from the slab, so an upright one counts. Any other is called flat, and can be tilted, puckered or even three-dimensional. Either may be a saddle. One under which a bond of the slab has parted counts apart, as reacted. Reactions, alloying and defects weren't searched for. But for their difference, the energies are of the lower of flat and heaped, and a positive binding is a gain.", "known_errors": "This method missed our own marks against measurements. In r²SCAN+rVV10, dimers' binding on metals had a median error of 47% (0.09 eV; always guessing the measured median gives 34%), too strong in 6 of 14, with the right sign in 10 of 11 changes over 0.1 eV. Lone atoms' binding, nearly all on metals, had a median error of 26% (0.53 eV; always guessing the measured median gives 15%), too strong in 21 of 26, with the right sign in 48 of 62 changes over 0.1 eV. Whether the flat cluster of six is the lower gave the observed wetting in 50 of 59 pairs, and wrongly said 'wets' in 9 and 'does not wet' in 0, while guessing that metals alone are wetted gets 50. No nitride, silica or passivated face was among these. A search of twice the effort from another seed, on 25 random pairs of this sort, ended over 0.1 eV lower for 8 of 129 structures and as much higher for 1 (by at most 1.2 eV, or 11% of that one's binding against free atoms). It found 6 forms that the first hadn't, and missed 3. With a denser mesh (and a metal one layer thicker) or a wider sheet, the binding per atom of 12 clusters of four against free atoms moved by at most 0.09 eV (2%). Heaped less flat moved by at most 0.11 eV (10% of its mean size), but for one case whose new search missed the lowest heap, by 2.0 eV.", "doubts": ["Bulk Pd is magnetic in r²SCAN+rVV10 and RPBE, which the real metal isn't."], "energies_eV": {"heaped less flat, for the whole cluster (positive if flat is lower)": {"r²SCAN+rVV10": 0.62, "RPBE": 0.34, "PBEsol": 0.7}, "binding per atom, against lone adatoms": {"r²SCAN+rVV10": 0.5, "RPBE": 0.35, "PBEsol": 0.51}, "binding of the last atom, against a lone adatom": {"r²SCAN+rVV10": 0.83, "RPBE": 0.59, "PBEsol": 0.86}, "energy per atom over the bulk metal": {"r²SCAN+rVV10": 0.32, "RPBE": 0.11, "PBEsol": 0.22}, "binding per atom, against free atoms": {"r²SCAN+rVV10": 4.12, "RPBE": 2.99, "PBEsol": 4.23}, "binding against two clusters, of 2 and 2 atoms": {"r²SCAN+rVV10": 0.81, "RPBE": 0.57, "PBEsol": 0.81}}, "agreement_on_the_sign": {"heaped less flat, for the whole cluster (positive if flat is lower)": "all 3 methods agree", "binding per atom, against lone adatoms": "all 3 methods agree"}, "structures_in_r²SCAN+rVV10": {"surface_cell_ang": [[11.35, 0.0], [0.0, 11.35]], "flat": {"shape": "planar", "raised_atoms": 0, "distances_between_neighbours_ang": [2.77, 2.77, 2.77, 2.77], "each_atom's_nearest_in_the_slab_ang": ["C 2.01", "C 2.00", "C 2.00", "C 2.01"], "heights_over_the_clean_slab's_highest_atom_but_H_ang": [1.87, 1.87, 1.87, 1.87], "largest_move_of_a_slab_atom_but_H_ang": 0.13, "bader_charge_e": -1.05, "atoms'_Hirshfeld_moments_muB": [0.0, 0.0, 0.0, 0.0], "moment_of_the_cell_muB": 0.0, "work_function_eV": 3.96, "binding_within_the_cluster_lifted_off_and_frozen_eV": 5.41, "binding_of_that_frozen_cluster_to_the_slab_eV": 11.07, "distance_to_its_periodic_image_ang": 7.5, "atoms_from_its_middle_ang": ["Pd 0.39 -1.92 0.00", "Pd 1.92 0.39 0.00", "Pd -0.39 1.92 0.00", "Pd -1.92 -0.39 0.00"], "nearest_slab_atoms_ang": ["C 2.22 0.44 -1.98", "C -0.44 2.21 -1.98", "C -2.22 -0.44 -1.98", "C 0.44 -2.22 -1.98", "Ta 0.00 0.00 -1.91", "Ta 1.79 2.69 -2.00", "Ta -2.69 1.79 -2.00", "Ta -1.79 -2.69 -2.00", "Ta 2.69 -1.79 -2.00", "Ta -0.88 4.39 -2.04", "Ta 0.88 -4.39 -2.04", "Ta 4.39 0.88 -2.04", "Ta -4.39 -0.88 -2.04"]}, "heaped": {"shape": "three-dimensional", "raised_atoms": 1, "distances_between_neighbours_ang": [2.6, 2.6, 2.61, 2.78, 2.78], "each_atom's_nearest_in_the_slab_ang": ["C 2.01", "C 2.01", "Ta 3.66", "C 1.99"], "heights_over_the_clean_slab's_highest_atom_but_H_ang": [1.85, 1.85, 3.61, 1.83], "largest_move_of_a_slab_atom_but_H_ang": 0.15, "bader_charge_e": -0.97, "atoms'_Hirshfeld_moments_muB": [0.0, 0.0, 0.0, 0.0], "moment_of_the_cell_muB": 0.0, "work_function_eV": 4.01, "binding_within_the_cluster_lifted_off_and_frozen_eV": 6.76, "binding_of_that_frozen_cluster_to_the_slab_eV": 9.1, "distance_to_its_periodic_image_ang": 7.7, "atoms_from_its_middle_ang": ["Pd 1.98 -0.13 -0.43", "Pd -1.76 -0.90 -0.43", "Pd 0.09 -0.42 1.32", "Pd -0.30 1.46 -0.46"], "nearest_slab_atoms_ang": ["C -0.33 1.69 -2.43", "C -2.11 -0.99 -2.42", "C 2.33 -0.11 -2.42", "Ta 0.12 -0.61 -2.33", "Ta -2.57 1.26 -2.42", "Ta 1.90 2.15 -2.41", "Ta -1.64 -3.21 -2.44", "Ta 2.76 -2.33 -2.44", "Ta -0.77 3.86 -2.44", "Ta -4.28 -1.42 -2.44", "Ta 4.50 0.33 -2.45"]}}, "lone_adatom": {"binding_against_the_free_atom_eV": {"r²SCAN+rVV10": 3.62, "RPBE": 2.64, "PBEsol": 3.71}, "in_r²SCAN+rVV10": {"each_atom's_nearest_in_the_slab_ang": ["C 1.99"], "heights_over_the_clean_slab's_highest_atom_but_H_ang": [1.84], "largest_move_of_a_slab_atom_but_H_ang": 0.12, "bader_charge_e": -0.31, "atoms'_Hirshfeld_moments_muB": [0.0], "moment_of_the_cell_muB": 0.0, "work_function_eV": 3.56}}, "free_atom's_unpaired_electrons": {"r²SCAN+rVV10": 0.0, "RPBE": 0.0, "PBEsol": 0.0}, "bulk_metal_cohesive_energy_eV": {"r²SCAN+rVV10": 4.44, "RPBE": 3.09, "PBEsol": 4.44}, "clean_slab_in_r²SCAN+rVV10": {"work_function_eV": 3.57}, "other_runs": "Those of the lone adatom, the clean slab and the other references are in this pair's record of two atoms, and each smaller cluster's in its own.", "run_times": ["relaxations with a learned potential, and not DFT, 5 runs (108 atoms): 1 to 14 s each on one shared H100.", "search for a cluster's structures on the learned potential PET-MAD-S v1.6.0 (108 atoms): 318 s on 8 vCPUs (Intel Xeon).", "search for a cluster's structures on the learned potential PET-OMat-S v1.0.0 (108 atoms): 442 s on 8 vCPUs (AMD EPYC).", "r²SCAN+rVV10 points of a first look at a cluster, in the DFT code, 7 runs (108 atoms): 12 to 13 s each on one H100.", "r²SCAN+rVV10 points of a first look at a cluster (first steps chosen on PET-MAD-S v1.6.0, corrected to them), in the DFT code, 6 runs (108 atoms): 20 to 27 s each on one H100.", "r²SCAN+rVV10 points of a first look at a cluster (first steps chosen on PET-OMat-S v1.0.0, corrected to them), in the DFT code, 2 runs (108 atoms): 18 to 19 s each on one H100.", "r²SCAN+rVV10 points that relax a cluster (first steps chosen on PET-MAD-S v1.6.0, corrected to them), in the DFT code, 4 runs (108 atoms): 24 to 28 s each on one H100.", "r²SCAN+rVV10 points that relax a cluster (first steps chosen on PET-OMat-S v1.0.0, corrected to them), in the DFT code (108 atoms): 57 s on one H100.", "r²SCAN+rVV10 points that relax a cluster, with the search for lower states (first steps chosen on PET-OMat-S v1.0.0, corrected to them), in the DFT code (108 atoms): 55 s on one H100.", "r²SCAN+rVV10 points that relax a cluster, with the search for lower states (first steps chosen on PET-MAD-S v1.6.0, corrected to them), in the DFT code (108 atoms): 66 s on one H100.", "RPBE points that relax a cluster, with the search for lower states (first steps chosen on PET-OMat-S v1.0.0, corrected to them), in the DFT code (108 atoms): 38 s on one H100.", "PBEsol points that relax a cluster, with the search for lower states (first steps chosen on PET-OMat-S v1.0.0, corrected to them), in the DFT code (108 atoms): 36 s on one H100.", "r²SCAN+rVV10 single points of a cluster lifted off its slab, with the search for lower states, in the DFT code, 2 runs (4 atoms): 11 to 17 s each on one H100.", "RPBE points that relax a cluster, with the search for lower states (first steps chosen on PET-MAD-S v1.6.0, corrected to them), in the DFT code (108 atoms): 63 s on one H100.", "PBEsol points that relax a cluster, with the search for lower states (first steps chosen on PET-MAD-S v1.6.0, corrected to them), in the DFT code (108 atoms): 42 s on one H100."]}